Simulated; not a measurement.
{"series": "The slip by 1/6[-1 -1 2] on (1 1 1) in rock-salt crystals", "what_changes": "the crystal", "about": "These values are gathered from the members' own records, and the series may have further members that aren't given here. A pair of members is compared in the methods that have both. The methods disagree on it if two put it in opposite orders, each by more than any stated margin, and it's otherwise too close to tell if one is within that margin. Signs are counted likewise. A percentage is null where the mean size is within the margin. Agreement between methods doesn't show that they're right.", "quantities": [{"quantity": "the highest energy on the straight path, in mJ/m²", "methods_and_checks": ["r²SCAN relaxed a member in our DFT code, with plane waves and PAW, and any other functional is a single point on that structure, scaled to its own volume but for HSE06 and TASK. The energy of slip hasn't been checked against measurements."], "members": [{"member": "MgO", "r2SCAN": 1690.0, "HSE06": 1672.0, "PBEsol": 1551.0, "LDA": 1641.0}, {"member": "ScN", "r2SCAN": 2137.0, "HSE06": 2222.0, "PBEsol": 2107.0, "LDA": 2177.0}, {"member": "TiC", "r2SCAN": 2936.0, "PBEsol": 2936.0, "RPBE": 2671.0, "LDA": 3051.0}, {"member": "TiN", "r2SCAN": 1673.0, "PBEsol": 1680.0, "RPBE": 1452.0, "LDA": 1778.0}, {"member": "ZrC", "note": "The free path ends 0.67 Å to one side of the vector, so it leads to another fault.", "r2SCAN": 2759.0, "PBEsol": 2788.0, "RPBE": 2579.0, "LDA": 2862.0}, {"member": "ZrN", "r2SCAN": 1517.0, "PBEsol": 1627.0, "RPBE": 1400.0, "LDA": 1707.0, "r2SCAN in VASP": 1512.0}, {"member": "NbC", "r2SCAN": 1632.0, "PBEsol": 1697.0, "RPBE": 1505.0, "LDA": 1757.0}, {"member": "HfC", "note": "The free path ends 0.52 Å to one side of the vector, so it leads to another fault.", "r2SCAN": 2934.0, "PBEsol": 2921.0, "RPBE": 2695.0, "LDA": 3011.0}, {"member": "HfN", "r2SCAN": 1440.0, "PBEsol": 1572.0, "RPBE": 1313.0, "LDA": 1668.0}, {"member": "TaC", "r2SCAN": 1685.0, "PBEsol": 1735.0, "RPBE": 1545.0, "LDA": 1792.0}, {"member": "PbS", "note": "Bonds far from the fault changed by up to 0.13 Å (4%), so the crystal is soft or unstable, and the energy depends on the cell's height.", "r2SCAN": 325.0, "HSE06": 322.0, "PBEsol": 361.0, "LDA": 396.0}, {"member": "PbSe", "note": "Bonds far from the fault changed by up to 0.13 Å (4%), so the crystal is soft or unstable, and the energy depends on the cell's height.", "r2SCAN": 295.0, "HSE06": 291.0, "PBEsol": 332.0, "LDA": 365.0}, {"member": "PbTe", "note": "Bonds far from the fault changed by up to 0.15 Å (5%), so the crystal is soft or unstable, and the energy depends on the cell's height.", "r2SCAN": 259.0, "HSE06": 259.0, "PBEsol": 317.0, "LDA": 350.0}], "agreement": {"margin": 5.0, "all methods": {"on_each_member's_sign": {"agree": 13, "disagree": 0}, "on_each_pair's_order": {"agree": 71, "disagree": 6, "too_close_to_tell": 1}}, "PBEsol against r2SCAN": {"on_each_member's_sign": {"agree": 13, "disagree": 0}, "on_each_pair's_order": {"agree": 71, "disagree": 5, "too_close_to_tell": 2}, "mean_difference": 26.3, "mean_absolute_difference_as_percent_of_the_mean_size": 3.3, "mean_absolute_difference_in_changes_between_members_as_percent_of_their_mean_size": 7.0}, "LDA against r2SCAN": {"on_each_member's_sign": {"agree": 13, "disagree": 0}, "on_each_pair's_order": {"agree": 72, "disagree": 4, "too_close_to_tell": 2}, "mean_difference": 97.9, "mean_absolute_difference_as_percent_of_the_mean_size": 6.4, "mean_absolute_difference_in_changes_between_members_as_percent_of_their_mean_size": 6.8}, "RPBE against r2SCAN": {"on_each_member's_sign": {"agree": 8, "disagree": 0}, "on_each_pair's_order": {"agree": 26, "disagree": 1, "too_close_to_tell": 1}, "mean_difference": -177.0, "mean_absolute_difference_as_percent_of_the_mean_size": 8.5, "mean_absolute_difference_in_changes_between_members_as_percent_of_their_mean_size": 9.2}, "HSE06 against r2SCAN": {"on_each_member's_sign": {"agree": 5, "disagree": 0}, "on_each_pair's_order": {"agree": 10, "disagree": 0}, "mean_difference": 12.0, "mean_absolute_difference_as_percent_of_the_mean_size": 2.3, "mean_absolute_difference_in_changes_between_members_as_percent_of_their_mean_size": 4.1}}}, {"quantity": "the highest energy on the path that relaxes sideways, in mJ/m²", "methods_and_checks": ["r²SCAN relaxed a member in our DFT code, with plane waves and PAW, and any other functional is a single point on that structure, scaled to its own volume but for HSE06 and TASK. The energy of slip hasn't been checked against measurements."], "members": [{"member": "ZrC", "note": "The free path ends 0.67 Å to one side of the vector, so it leads to another fault.", "r2SCAN": 2723.0, "PBEsol": 2768.0, "RPBE": 2545.0, "LDA": 2845.0}, {"member": "HfC", "note": "The free path ends 0.52 Å to one side of the vector, so it leads to another fault.", "r2SCAN": 2923.0, "PBEsol": 2915.0, "RPBE": 2685.0, "LDA": 3006.0}], "agreement": {"margin": 5.0, "all methods": {"on_each_member's_sign": {"agree": 2, "disagree": 0}, "on_each_pair's_order": {"agree": 1, "disagree": 0}}, "PBEsol against r2SCAN": {"on_each_member's_sign": {"agree": 2, "disagree": 0}, "on_each_pair's_order": {"agree": 1, "disagree": 0}, "mean_difference": 18.5, "mean_absolute_difference_as_percent_of_the_mean_size": 0.9, "mean_absolute_difference_in_changes_between_members_as_percent_of_their_mean_size": 26.5}, "RPBE against r2SCAN": {"on_each_member's_sign": {"agree": 2, "disagree": 0}, "on_each_pair's_order": {"agree": 1, "disagree": 0}, "mean_difference": -208.0, "mean_absolute_difference_as_percent_of_the_mean_size": 7.4, "mean_absolute_difference_in_changes_between_members_as_percent_of_their_mean_size": 30.0}, "LDA against r2SCAN": {"on_each_member's_sign": {"agree": 2, "disagree": 0}, "on_each_pair's_order": {"agree": 1, "disagree": 0}, "mean_difference": 102.0, "mean_absolute_difference_as_percent_of_the_mean_size": 3.6, "mean_absolute_difference_in_changes_between_members_as_percent_of_their_mean_size": 19.5}}}]}